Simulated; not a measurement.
{"formula": "RaAl2O(BO3)2", "space_group": "R32", "property": "orbital make-up of the electronic states", "method": {"name": "r²SCAN, with Löwdin's projections of the states", "program": "our DFT code", "known_error": "In our tests on 61 crystals, our DFT code and VASP agreed within 0.05 eV on a centre and 1 point on a share nine times in ten, but another choice of orbitals often changes a share by 10 to 60% of itself, and typically moves a centre by 0.1 eV, or by 0.3 for an early metal's d and 0.7 for a metal's p."}, "notes": ["Our DFT code projects the states on free atoms' orbitals, made orthogonal by Löwdin's method, and our own script averages over energy, so counts and shares are approximate.", "A shell's centre is the mean energy of the middle 80% of its filled states, over all its element's atoms, and its marks are the means around their 10% and 90% points. Its count includes its share of the bonds, so a formally empty shell has one too.", "What a shell has below the lowest energy that is counted, as in the 2s bands of N, O and F, is left out, so its count can be short.", "Energies are from the valence-band top, and states are counted down to −12 eV. A shell may have gaps between its marks, so its centre is a mean and needn't be a level. Weight in a distant band can pull a mark far out, and the centre too.", "The shares of the highest filled and the lowest empty state are means over any states that are degenerate with them. Those within 0.3 eV can differ, since a flatter band nearby can outweigh that state.", "The empty d shell of Ra is projected on for the shares, and not for the counts.", "The d shell of Ra is wide enough to take in part of the neighbours' states, so its weight in the filled states can be too high.", "The values leave out spin–orbit coupling.", "The remaining notes are on the crystal's structure and ground state.", "Nearly all the compounds of Ra from which the hull is built are copies of like elements' compounds, so a missing competing phase is likelier than usual.", "The gap in r²SCAN is typically 20 to 30% too narrow, by our tests."], "caution": "Some of these results are doubtful; see the notes after them.", "values": {"filled_shells": {"Al 3p": {"electrons_per_atom": 0.7, "centre_eV": -3.64, "lower_mark_eV": -7.0, "upper_mark_eV": -0.7}, "B 2p": {"electrons_per_atom": 1.1, "centre_eV": -4.65, "lower_mark_eV": -6.6, "upper_mark_eV": -3.3}, "O 2p": {"electrons_per_atom": 5.1, "centre_eV": -2.71, "lower_mark_eV": -6.5, "upper_mark_eV": -0.5}}, "shares_within_0.3_eV_of_the_valence_band_top_percent": {"O 2p": 97, "Al 3p": 2, "the rest": 2}, "shares_within_0.3_eV_of_the_conduction_band_bottom_percent": {"Al 3p": 8, "B 2p": 2, "O 2p": 2, "Ra 6d": 1, "the rest": 86}, "shares_of_the_highest_filled_state_percent": {"O 2p": 98, "the rest": 2}, "shares_of_the_lowest_empty_state_percent": {"Al 3p": 6, "B 2p": 2, "Ra 6d": 1, "O 2p": 1, "the rest": 91}}, "structure": {"cell": {"a": 5.085, "c": 24.613}, "sites": [["Ra", "3a", 0, 0, 0], ["Al", "6c", 0, 0, 0.4317], ["B", "6c", 0, 0, 0.2628], ["O", "3b", 0, 0, 0.5], ["O", "18f", 0.0256, 0.5481, 0.9326]], "relaxed_in": "r²SCAN", "starting_structure": "a guess, made by putting other elements into another crystal's structure, with its cell estimated from like compounds, by learned potentials and a fit to DFT's volumes"}, "ground_state": {"method": "r²SCAN", "program": "our DFT code", "energy_above_hull_meV_per_atom": 16, "magnetic_order": "none"}, "notes_on_the_results": {"notes": ["The rest of the states lies in shells that aren't named, such as most elements' outer s, or in no orbital, as between the atoms. At the conduction-band bottom it is so large that the named shells are a poor description. Most metals' empty p shells aren't projected on, so their neighbours' counts and shares take in part of that weight."]}, "run_times": {"this_property": ["Our DFT code, r²SCAN single point with density of states, 2 runs (12 atoms, 6×6×6 k-mesh, 13×13×13 k-mesh for the density of states): 47 to 54 s each on 16 vCPUs (Intel Xeon).", "Of these, the runs added for the analysis of the shells (methods run: r²SCAN) used 13 vCPU-minutes.", "Of these, the runs added for the analysis of the band edges (methods run: r²SCAN) used 14 vCPU-minutes.", "A calculation may also rest on runs that weren't added for it."]}}